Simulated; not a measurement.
{"property": "nucleation of a metal on a surface: a small cluster, flat against heaped", "metal": "Al", "atoms": 3, "substrate": "4H-SiC(0001), with one H on each top Si atom", "series": ["Al clusters on 4H-SiC(0001), with one H on each top Si atom, by the number of atoms", "Clusters of 3 atoms on 4H-SiC(0001), with one H on each top Si atom, by the metal", "Clusters of 3 Al atoms, by the substrate"], "slab": "The slab was cut from the bulk crystal, with 4 bilayers and an H-capped back. The lowest bilayer and its H are held. Its cell has 120 atoms. It ends on a hexagonally stacked bilayer, which is one of this polytype's two sorts of terrace.", "method": "Plane-wave PAW DFT, with a dipole correction, a 2×2 k-mesh and 0.03 eV of Gaussian smearing, from which the energies are extrapolated to none. r²SCAN+rVV10 (cutoff 510 eV) chose the structures. PBEsol (510 eV) and rev-vdW-DF2 (510 eV) relaxed those again wherever they give a value, with no wider search. All are on r²SCAN+rVV10's lattice. In the DFT code each final energy had a search for lower electronic states with collinear spins, which doesn't try every magnetic order. There is no spin–orbit, zero-point or thermal term, and no vibrations were calculated. The free atom is in each method's lowest state, which needn't be the real atom's.", "search": "The learned potentials PET-MAD-S v1.6.0 and PET-OMat-S v1.0.0 (with D3) and a third one relaxed 370 random, grown and altered starts, and any that split or came within 4.3 Å of its periodic image was dropped. r²SCAN+rVV10 at 450 eV on a 1×1 k-mesh shifted off Γ began to relax 18 of their low structures, and went on with 8, of which 4 had the full settings. A potential also chose some of the relaxations' steps, but every structure here ends on DFT's own forces (at most 0.06 eV/Å, or 0.08 in the other relaxed methods). In PBEsol the lone adatom is a lower one, at another site or spin than the one that is printed, from a separate search for its diffusion in the same cell. The clusters had no such search, so that is left out of the agreement on the binding's sign.", "definitions": "A cluster is heaped if an atom sits on top of others, or stands over 1.2 Å above one and clearly further from the slab, so an upright one counts. Any other is called flat, and can be tilted, puckered or even three-dimensional. Either may be a saddle. One under which a bond of the slab has parted counts apart, as reacted. Reactions, alloying and defects weren't searched for. But for their difference, the energies are of the lower of flat and heaped, and a positive binding is a gain.", "known_errors": "This method missed our own marks against measurements. In r²SCAN+rVV10, dimers' binding on metals had a median error of 47% (0.09 eV; always guessing the measured median gives 34%), too strong in 6 of 14, with the right sign in 10 of 11 changes over 0.1 eV. Lone atoms' binding, nearly all on metals, had a median error of 26% (0.53 eV; always guessing the measured median gives 15%), too strong in 21 of 26, with the right sign in 48 of 62 changes over 0.1 eV. Whether the flat cluster of six is the lower gave the observed wetting in 50 of 59 pairs, and wrongly said 'wets' in 9 and 'does not wet' in 0, while guessing that metals alone are wetted gets 50. No nitride, silica or passivated face was among these. A search of twice the effort from another seed, on 25 random pairs of this sort, ended over 0.1 eV lower for 8 of 129 structures and as much higher for 1 (by at most 1.2 eV, or 11% of that one's binding against free atoms). It found 6 forms that the first hadn't, and missed 3. With a denser mesh (and a metal one layer thicker) or a wider sheet, the binding per atom of 12 clusters of four against free atoms moved by at most 0.09 eV (2%). Heaped less flat moved by at most 0.11 eV (10% of its mean size), but for one case whose new search missed the lowest heap, by 2.0 eV.", "doubts": ["Some of these results are doubtful; see the notes after them."], "note": "Its flat form's atoms differ in height by 1.0 Å, so that form isn't a level layer.", "energies_eV": {"heaped less flat, for the whole cluster (positive if flat is lower)": {"r²SCAN+rVV10": -0.02, "rev-vdW-DF2": -0.03}, "binding per atom, against lone adatoms": {"r²SCAN+rVV10": 1.19, "PBEsol": 0.95, "rev-vdW-DF2": 0.97}, "binding of the last atom, against a lone adatom": {"r²SCAN+rVV10": 1.98, "PBEsol": 1.74, "rev-vdW-DF2": 1.63}, "energy per atom over the bulk metal": {"r²SCAN+rVV10": 2.25, "PBEsol": 2.24, "rev-vdW-DF2": 1.97}, "binding per atom, against free atoms": {"r²SCAN+rVV10": 1.49, "PBEsol": 1.57, "rev-vdW-DF2": 1.37}}, "agreement_on_the_sign": {"heaped less flat, for the whole cluster (positive if flat is lower)": "too close to tell, as a value is within 0.05 eV of zero", "binding per atom, against lone adatoms": "all 2 methods agree"}, "changes_of_form": ["In PBEsol the flat cluster became heaped."], "structures_in_r²SCAN+rVV10": {"surface_cell_ang": [[10.65, 0.0], [-5.33, 9.22]], "flat": {"shape": "planar", "raised_atoms": 0, "distances_between_neighbours_ang": [2.5, 2.5, 2.54], "each_atom's_nearest_in_the_slab_ang": ["H 3.46", "H 3.23", "H 4.00"], "heights_over_the_clean_slab's_highest_atom_but_H_ang": [4.52, 4.39, 5.41], "largest_move_of_a_slab_atom_but_H_ang": 0.0, "bader_charge_e": 0.06, "atoms'_Hirshfeld_moments_muB": [0.3, 0.3, 0.3], "moment_of_the_cell_muB": 1.0, "highest_filled_and_lowest_empty_level_on_the_mesh_from_the_vacuum_eV": [-4.54, -3.62], "binding_within_the_cluster_lifted_off_and_frozen_eV": 4.2, "binding_of_that_frozen_cluster_to_the_slab_eV": 0.24, "distance_to_its_periodic_image_ang": 8.2, "atoms_from_its_middle_ang": ["Al 0.44 -1.37 -0.25", "Al -1.34 0.44 -0.39", "Al 0.89 0.93 0.64"], "nearest_slab_atoms_ang": ["H -1.25 1.86 -3.28", "H -1.26 -1.21 -3.29", "H 1.41 -2.75 -3.28", "H 1.41 0.33 -3.28"]}, "heaped": {"shape": "planar", "raised_atoms": 1, "distances_between_neighbours_ang": [2.5, 2.5, 2.56], "each_atom's_nearest_in_the_slab_ang": ["H 3.00, H 3.18", "H 2.87", "H 5.05"], "heights_over_the_clean_slab's_highest_atom_but_H_ang": [4.17, 4.16, 6.31], "largest_move_of_a_slab_atom_but_H_ang": 0.01, "bader_charge_e": 0.05, "atoms'_Hirshfeld_moments_muB": [0.3, 0.3, 0.3], "moment_of_the_cell_muB": 1.0, "highest_filled_and_lowest_empty_level_on_the_mesh_from_the_vacuum_eV": [-4.38, -3.49], "binding_within_the_cluster_lifted_off_and_frozen_eV": 4.19, "binding_of_that_frozen_cluster_to_the_slab_eV": 0.27, "distance_to_its_periodic_image_ang": 8.3, "atoms_from_its_middle_ang": ["Al 0.23 -1.26 -0.71", "Al -0.27 1.25 -0.72", "Al 0.04 0.02 1.43"], "nearest_slab_atoms_ang": ["H -1.26 0.94 -3.39", "H 1.40 -0.59 -3.39", "H -1.25 -2.12 -3.39", "H 1.40 2.48 -3.39"]}}, "lone_adatom": {"binding_against_the_free_atom_eV": {"r²SCAN+rVV10": 0.3, "PBEsol": 0.62, "rev-vdW-DF2": 0.4}, "in_r²SCAN+rVV10": {"each_atom's_nearest_in_the_slab_ang": ["H 2.26, H 2.34"], "heights_over_the_clean_slab's_highest_atom_but_H_ang": [3.25], "largest_move_of_a_slab_atom_but_H_ang": 0.03, "bader_charge_e": 0.25, "atoms'_Hirshfeld_moments_muB": [0.6], "moment_of_the_cell_muB": 0.9, "work_function_eV": 3.28}}, "free_atom's_unpaired_electrons": {"r²SCAN+rVV10": 1.0, "PBEsol": 1.0, "rev-vdW-DF2": 1.0, "HSE06+D3(BJ)": 1.0}, "bulk_metal_cohesive_energy_eV": {"r²SCAN+rVV10": 3.74, "PBEsol": 3.81, "rev-vdW-DF2": 3.35}, "clean_slab_in_r²SCAN+rVV10": {"band_edges_from_the_vacuum_on_a_3x3_mesh_through_Gamma_eV": [-6.13, -3.29]}, "other_runs": "Those of the lone adatom, the clean slab and the other references are in this pair's record of two atoms, and each smaller cluster's in its own.", "notes_on_the_results": {"doubts": ["The lone adatom is only metastable. A separate search found one that stretches or opens a bond of the surface, and is more strongly bound by 0.71 eV in r²SCAN+rVV10 (70% of its binding), 0.38 eV in PBEsol (38% of its binding) and 0.47 eV in rev-vdW-DF2 (54% of its binding)."]}, "run_times": ["relaxations with a learned potential, and not DFT, 4 runs (123 atoms): 1 to 9 s each on one shared H100.", "search for a cluster's structures on the learned potential PET-MAD-S v1.6.0 (123 atoms): 574 s on 8 vCPUs (AMD EPYC).", "search for a cluster's structures on the learned potential PET-OMat-S v1.0.0 (123 atoms): 409 s on 8 vCPUs (AMD EPYC).", "r²SCAN+rVV10 points of a first look at a cluster, in the DFT code, 7 runs (123 atoms): 116 to 412 s each on 8 vCPUs (AMD EPYC, AMD EPYC 9755, Intel Xeon).", "r²SCAN+rVV10 points of a first look at a cluster (first steps chosen on PET-MAD-S v1.6.0, corrected to them), in the DFT code, 6 runs (123 atoms): 102 to 370 s each on 8 vCPUs (AMD EPYC, AMD EPYC 9755, Intel Xeon).", "r²SCAN+rVV10 points of a first look at a cluster (first steps chosen on PET-OMat-S v1.0.0, corrected to them), in the DFT code, 5 runs (123 atoms): 143 to 238 s each on 8 vCPUs (AMD EPYC, AMD EPYC 9755, Intel Xeon).", "r²SCAN+rVV10 points that relax a cluster (first steps chosen on PET-MAD-S v1.6.0, corrected to them), in the DFT code, 2 runs (123 atoms): 441 to 782 s each on 8 vCPUs (AMD EPYC, AMD EPYC 9755).", "r²SCAN+rVV10 points that relax a cluster, with the search for lower states, in the DFT code, 4 runs (123 atoms): 407 to 646 s each on 16 vCPUs (AMD EPYC, Intel Xeon).", "PBEsol points that relax a cluster, with the search for lower states, in the DFT code, 2 runs (123 atoms): 227 to 393 s each on 16 vCPUs (AMD EPYC).", "rev-vdW-DF2 points that relax a cluster, with the search for lower states, in the DFT code, 2 runs (123 atoms): 279 to 418 s each on 16 vCPUs (AMD EPYC, Intel Xeon).", "r²SCAN+rVV10 single points of a cluster lifted off its slab, with the search for lower states, in the DFT code, 2 runs (3 atoms): 136 to 146 s each on 8 vCPUs (AMD EPYC, Intel Xeon)."]}